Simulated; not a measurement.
{"property": "segregation of a dopant, solute or vacancy to a planar fault", "host": "BAs", "host_structure": "zinc-blende", "fault": "coherent twin boundary on (1 1 1)", "guest": "C on a site of As, at a charge of −1", "series": ["Guests on sites of As at the coherent twin boundary on (1 1 1) in zinc-blende BAs"], "definition": "A segregation energy is that of the cell with the guest at a site, less that with it at the reference, 7.3 Å from the fault's middle. A negative one means that the fault binds the guest. The twin is a rotated one, which keeps the crystal's polarity. The cell has a uniform background of opposite charge, and no free carriers. The record is for this charge alone, which needn't be the stable one. The fault is polar: in r²SCAN an electron's potential energy steps by −0.027 eV across it, as the height rises towards the cation face. So a negative guest lies 0.027 eV higher anywhere below the fault, until free carriers screen the step. Its energies are shifted to count from the crystal on the other side, with the repeated cell's own field taken out. Every method takes r²SCAN's step, so they agree more than they otherwise would. ", "method": "r²SCAN in VASP 6.6.1, with plane waves and PAW, in a fixed periodic cell of 288 sites, in which the faults lie 17 Å apart and the guest 11.7 Å from its images. The learned potential PET-MAD, which knows no charge, relaxed 24 starts, with the guest or its neighbours pushed off each site. r²SCAN relaxed every atom, from each ideal site, shaken and without symmetry. It took the PAW files As, B and C, and our own optimiser moved the atoms. Any Bader charges are critic2's, on VASP's grid, and any moments are within the PAW spheres. The plane waves had a cutoff of 500 eV, with Gaussian smearing of 0.01 eV, and energies are taken to zero width. The k-mesh was 2×2×1, shifted off Γ. Each final structure was run with and without spin, unless it had closed shells and a gap of over 0.4 eV, and the lower state kept. HSE06 and PBEsol repeated the main sites as single points on r²SCAN's structures, at 500 and 500 eV. The structures were scaled by 0.998 for PBEsol, which brings the pure host to that functional's own volume. HSE06 began from r²SCAN's spin, at the one k-point (¼, ¼, ¼) and with a coarser grid for the orbitals, and its energies add r²SCAN's change from those to its own mesh and grid. There is no spin–orbit coupling, and no vibration or temperature. Neighbours are listed out to 2.53 Å, or to 1.22 times the nearest one's distance if that is more. The clean fault's and the perfect crystal's values are from smaller cells, with their own meshes and cutoffs. VASP's warning BRMIX is harmless where it comes from starting a charged cell with neutral atoms' densities.", "known_errors": "No segregation energy has been checked against a measurement. Wider or longer cells moved ten guests' energies by 0.003 eV (3%) on average, and at most by 0.019. A search with about three times the starts, and harder shakes, changed one of 32 cases drawn at random by over 0.01 eV: an interstitial H, by 0.08. None of those guests had a lone pair. Any checks and tests that are quoted were made in another program, our DFT code, on like cells. On 33 cases in semiconductors, the two programs' segregation energies differed on average by 0.005 eV (2%) in r²SCAN and 0.004 (2%) in HSE06, and at most by 0.04 of 1.5 eV.", "segregation_energy_on_the_site_nearest_the_fault's_middle_eV": {"r2SCAN": 0.112, "HSE06": 0.098, "PBEsol": 0.097}, "agreement": "The methods agree on the sign. They span 0.015, or 15% of their mean size.", "lowest_site_near_the_fault": {"height_ang": 3.81, "segregation_energy_eV": {"r2SCAN": 0.015, "HSE06": 0.013, "PBEsol": 0.015}}, "sites": [{"height_ang": 1.05, "segregation_energy_eV": {"r2SCAN": 0.112, "HSE06": 0.098, "PBEsol": 0.097}, "r2SCAN": {"without_the_guest": {"stacking": "hexagonal", "neighbours_ang": "3 B at 2.074, 1 B at 2.094"}, "neighbours_ang": "3 B at 1.720, 1 B at 1.750", "move_off_the_site_ang": 0.01, "bader_charge_e": -2.0, "gap_on_a_mesh_that_misses_the_band_edges_eV": 1.39}}, {"height_ang": -1.74, "segregation_energy_eV": {"r2SCAN": 0.035, "HSE06": 0.03, "PBEsol": 0.032}, "r2SCAN": {"without_the_guest": {"stacking": "cubic", "neighbours_ang": "4 B at 2.073"}, "neighbours_ang": "4 B at 1.721", "move_off_the_site_ang": 0.0, "bader_charge_e": -2.0, "gap_on_a_mesh_that_misses_the_band_edges_eV": 1.4}}, {"height_ang": 3.81, "segregation_energy_eV": {"r2SCAN": 0.015, "HSE06": 0.013, "PBEsol": 0.015}, "r2SCAN": {"without_the_guest": {"stacking": "cubic", "neighbours_ang": "4 B at 2.071"}, "neighbours_ang": "4 B at 1.724", "move_off_the_site_ang": 0.0, "bader_charge_e": -2.0, "gap_on_a_mesh_that_misses_the_band_edges_eV": 1.41}}, {"height_ang": -4.5, "segregation_energy_eV": {"r2SCAN": 0.028}, "r2SCAN": {"without_the_guest": {"stacking": "cubic", "neighbours_ang": "4 B at 2.073"}, "neighbours_ang": "4 B at 1.724", "move_off_the_site_ang": 0.0, "bader_charge_e": -2.0, "gap_on_a_mesh_that_misses_the_band_edges_eV": 1.42}}, {"height_ang": 6.57, "segregation_energy_eV": {"r2SCAN": 0.003}, "r2SCAN": {"without_the_guest": {"stacking": "cubic", "neighbours_ang": "4 B at 2.073"}, "neighbours_ang": "4 B at 1.724", "move_off_the_site_ang": 0.0, "bader_charge_e": -2.0, "gap_on_a_mesh_that_misses_the_band_edges_eV": 1.42}}, {"height_ang": -7.26, "role": "the reference", "stands_at_eV": 0.027, "r2SCAN": {"without_the_guest": {"stacking": "cubic", "neighbours_ang": "4 B at 2.073"}, "neighbours_ang": "4 B at 1.724", "move_off_the_site_ang": 0.0, "bader_charge_e": -2.0, "gap_on_a_mesh_that_misses_the_band_edges_eV": 1.42}}], "clean_fault_r2SCAN": {"energy_mJ_per_m2": 15.7, "expansion_along_the_normal_ang": 0.021, "volume_for_each_site_ang3": 13.73}, "perfect_crystal_r2SCAN": {"space_group": "F-43m (216)", "unstrained_cell_to_which_the_indices_refer": {"a_ang": 4.787, "b_ang": 4.787, "c_ang": 4.787, "alpha": 90.0, "beta": 90.0, "gamma": 90.0}, "bulk_modulus_at_fixed_shape_and_sites_GPa": 142, "unstrained_gap_on_its_own_denser_mesh_eV": 1.4}, "structures_r2SCAN": {"about": "The atoms are those nearest the guest, in Å from it, with z along the fault's normal.", "cell_ang": [[10.154, -5.862, 0.0], [0.0, 11.725, 0.0], [0.0, 0.0, 33.204]], "at_a_height_of_1.05_ang": ["C 0.000 0.000 0.000", "B 1.404 0.811 0.571", "B 0.000 -1.622 0.572", "B -1.405 0.811 0.571", "B 0.000 0.000 -1.750", "As 1.648 0.951 2.687", "As -1.648 0.952 2.687", "As 0.000 -1.903 2.687", "As 1.643 2.871 -0.014", "As 3.307 -0.012 -0.014", "As -1.665 -2.858 -0.014", "As 1.664 -2.858 -0.014", "As -3.307 -0.012 -0.014", "As -1.643 2.871 -0.014", "As 1.658 0.958 -2.719", "As -0.001 -1.916 -2.719", "As -1.660 0.958 -2.719"], "at_the_reference": ["C 0.000 0.000 0.000", "B 0.000 0.000 -1.721", "B -1.409 -0.814 0.572", "B 1.410 -0.814 0.572", "B 0.001 1.628 0.572", "As 1.658 0.957 -2.685", "As 0.000 -1.914 -2.685", "As -1.658 0.957 -2.685", "As -1.647 -0.951 2.695", "As 1.648 -0.951 2.695", "As 0.000 1.902 2.695", "As 1.662 2.862 -0.003", "As 3.309 0.008 -0.003", "As -1.647 -2.870 -0.003", "As 1.648 -2.870 -0.003", "As -3.309 0.008 -0.003", "As -1.661 2.862 -0.003"]}, "run_times": ["r²SCAN relaxation of the perfect crystal, in VASP (2 atoms): 78 s on 16 vCPUs (AMD EPYC).", "r²SCAN relaxation of a fault, with single points of it and of the perfect crystal, in VASP, 2 runs (24 to 52 atoms): 210 to 814 s each on 32 vCPUs (AMD EPYC).", "a search of a guest's sites and forms on the learned potential PET-MAD (288 atoms): 207 s on 16 vCPUs (AMD EPYC).", "r²SCAN runs of the wide cell without a guest, in VASP, 2 runs (288 atoms): 1,199 to 4,587 s each on 32 vCPUs (AMD EPYC, Intel Xeon).", "r²SCAN relaxation and single point of a guest at one site, in VASP, 6 runs (288 atoms): 3,812 to 10,485 s each on 32 vCPUs (AMD EPYC, Intel Xeon).", "HSE06 single points on r²SCAN's structures, in VASP, 4 runs (288 atoms): 5,830 to 9,346 s each on 32 vCPUs (AMD EPYC, Intel Xeon).", "PBEsol search for the perfect crystal's volume, in VASP (2 atoms): 12 s on 16 vCPUs (AMD EPYC).", "PBEsol single points on r²SCAN's structures, in VASP, 4 runs (288 atoms): 478 to 903 s each on 32 vCPUs (AMD EPYC)."]}